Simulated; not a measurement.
{"series": "Interstitial C at the prismatic ⟨a⟩ edge dislocation in hcp elements", "what_changes": "the host", "about": "These values are gathered from the members' own records, and the series may have further members that aren't given here. A pair of members is compared in the methods that have both. The methods disagree on it if two put it in opposite orders, each by more than any stated margin, and it's otherwise too close to tell if one is within that margin. Signs are counted likewise. A percentage is null where the mean size is within the margin. Agreement between methods doesn't show that they're right.", "quantities": [{"quantity": "the binding energy at the best place found, in eV (positive for attraction)", "methods_and_checks": ["Plane-wave PAW DFT, on periodic arrays of dislocations 1 to 4 nm apart. PBEsol relaxed the structures, or RPBE those of Fe, Co and Ni, and the other methods are single points. This kind of calculation narrowly missed its check against measurements. r²SCAN gave 9 of 13 bindings within a factor of 1.5 (median error 18%), while H in Al, N in Fe, O in Ta and Ag in Al were 36 to 70% too weak. Differences between like cases had 13 of 16 signs right, but a median error of 53%, where 50% was allowed. That covers only the hosts Al, Fe, Ni, Cu, Ag, Ta and W."], "members": [{"member": "Ti", "PBEsol": 0.16, "RPBE": 0.15}, {"member": "Co", "note": "Its record lists doubts."}, {"member": "Zr", "PBEsol": 0.16, "r²SCAN": 0.16, "RPBE": 0.17}, {"member": "Ru"}]}]}